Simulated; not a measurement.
{"reaction": "NbF5 + BBr3 → NbBrF4 + BBr2F", "what": "Exchange of ligands in the gas: F on Nb changes places with Br on the B of BBr3.", "about": "One reaction of two uncharged molecules in the gas. The first is a precursor for atomic layer or chemical vapour deposition, a fragment of one or the product of its earlier exchanges, and the other a co-reactant, etchant, by-product or radical that it may meet. Such reactions run where doses overlap, and are only analogues of those on a surface. The reaction was listed by rule, so the same pair may react faster in another way, and its molecules may never have been made. Each is taken as a monomer, though some, such as BH3 and many of Al's, dimerise. Formulas show which atoms are joined, and no multiple bonds.", "method": {"program": "PySCF 2.15.1, in Gaussian basis sets with density fitting. Elements beyond Kr have scalar-relativistic core potentials, and lighter ones no relativity.", "search": "The learned potential OrbMol-v2 searched each molecule's shapes, conformers and spins. It sought the path from random guesses with the bonds half made, and by drawing the free molecules together, and followed each saddle down on both sides. Isomers of one complex are taken to interconvert freely.", "structures": "The lowest few forms of each molecule and the lowest path's saddles were relaxed in ωB97X-D3(BJ), in def2-TZVP with def2-SVP on C and H. So were that path's intermediates, and the reactants' complex and the deepest one where the potential binds them by over 34 kJ/mol, in one whole spin. That functional also gave the harmonic vibrations (by finite differences), the dipoles, the Mayer bond orders and the Hirshfeld charges, whose free atoms are spherical, spin-restricted Hartree–Fock ones.", "energies": "Single points on those structures in def2-TZVPD, with no counterpoise correction. ωB97M-V is the main method, and each molecule has the spin that is lowest in it. Open shells are unrestricted, and so is a singlet saddle, pair's complex or molecule with a partly filled d shell, where ωB97X-D3(BJ) finds that lower. Those states were tested for stability only in that functional, from which the others start. The d⁰ molecules of Cr, Ru and Os were tested too, unless a doubt says otherwise, but are taken as open shells only where all four functionals prefer that by 8 kJ/mol or more, since exact exchange favours it. Other singlet molecules are restricted and untested. r²SCAN has no exact exchange, and usually puts barriers too low. Spin–orbit coupling is left out, but for the levels of free O, OH and halogen atoms, which are from separate first-order PBE0 runs in our DFT code.", "CCSD(T)": "On restricted Hartree–Fock orbitals with a frozen core, in def2-TZVPP, plus MP2's change on going to def2-QZVPP. It isn't extrapolated to a complete basis. Transition metals' outer s and p shells, and the d shells of Ga to Br and In to I, are correlated in these valence bases with no counterpoise correction, which overbinds their saddles and complexes (by up to 26 kJ/mol, or 39%, in a few tests in MP2).", "thermal_terms": "Ideal gases at 1 bar, of rigid rotors with unscaled harmonic vibrations, each in one conformer. The entropy of modes under about 100 cm⁻¹ is damped by Grimme's formula. All the methods share these terms.", "rates": "Transition-state theory from the free reactants over each saddle, with Eckart's tunnelling. That is in series with their meeting, as hard spheres 5 Å across, and with the products' parting, by detailed balance with such a meeting (or for a single product, with its falling apart at kT/h). They're forward rates, in the limit of high pressure, with any complex in a steady state. An error of 10 kJ/mol changes one eightfold at 300 °C. The shared entropies' error can be tenfold too, and isn't in the spread."}, "known_errors": ["Against measurements on small molecules, ωB97M-V missed three of our five marks. Its reaction enthalpies are off by 7 kJ/mol on average (8%) in 27 cases with no transition metal, which passed, and by 20 (24%) in 14 with one, which missed. Its 16 rates of abstraction are off threefold on average, which passed. Its 12 other rates are off twentyfold, and their changes between like cases by 106%, which missed. The worst are its only two of transition metals: Ti(NMe2)4 with NH3 is ten million times too slow, for no known reason, and Fe(CO)4 with H2, which changes spin, 20,000 times too fast. Its 20 activation energies are off by 7 kJ/mol (42%), which missed. In that order CCSD(T), which lacks that Ti case, is off by 6%, 16%, elevenfold, eightfold and 21%. Four more cases have no calculated rate. Nearly all the rates are of silanes and germanes, and none is of Mo, W, Ru, Rh or Ir, nor of an exchange between centres, a silylation, an addition to an oxo or a transfer of O.", "In 47 random cases with a rate, most of them small, a separate search from other random starts gave one over ten times higher in 1 (2%), by 300,000 times, and over ten times lower in 2.", "DFT refines only the potential's lowest saddle for a stage, unless that fails. "], "molecules": {"NbF5": {"spin": "singlet", "reacting_bonds": ["Nb–F 1.87 Å, order 0.93"], "charges_e": ["Nb +1.16"], "dipole_D": 0.01, "symmetry_number": 6}, "BBr3": {"spin": "singlet", "reacting_bonds": ["B–Br 1.89 Å, order 1.38"], "charges_e": ["B +0.09"], "dipole_D": 0.0, "symmetry_number": 6}, "NbBrF4": {"spin": "singlet", "reacting_bonds": ["Nb–Br 2.40 Å, order 1.13"], "charges_e": ["Nb +1.02"], "dipole_D": 1.09, "symmetry_number": 2}, "BBr2F": {"spin": "singlet", "reacting_bonds": ["B–F 1.31 Å, order 1.29"], "charges_e": ["B +0.20"], "dipole_D": 0.29, "symmetry_number": 2}}, "reaction_enthalpy_at_298_K_kJ_mol": {"ωB97M-V": -37.8, "PW6B95-D3(BJ)": -43.6, "PBE0-D3(BJ)": -38.7, "r²SCAN-D4": -40.5, "CCSD(T)": -38.7, "range": "5.8 kJ/mol, 15% of their mean size", "signs": "agree"}, "of_which_zero_point_kJ_mol": 1.9, "reaction_entropy_at_298_K_J_mol_K": 17.0, "ωB97M-V_reaction_free_energy_at_1_bar_kJ_mol": {"100 °C": -44.1, "200 °C": -45.6, "300 °C": -47.0, "400 °C": -48.4}, "paths": [{"whole_spin": "singlet", "tries": 240, "path": "The lowest found. A lower one may exist.", "stages": [{"saddle_between": "the reactants' complex and the products' complex, by descents in DFT", "imaginary_mode_cm-1": "235i", "enthalpy_over_the_free_reactants_at_298_K_kJ_mol": {"ωB97M-V": -6.0, "PW6B95-D3(BJ)": -0.9, "PBE0-D3(BJ)": 2.6, "r²SCAN-D4": -0.6, "CCSD(T)": -6.6, "range": "9.2 kJ/mol, of values near zero", "signs": "differ"}, "of_which_zero_point_kJ_mol": 0.7, "entropy_at_298_K_J_mol_K": -166.8, "parting": ["Nb–F 1.94 Å, order 0.67", "B–Br 1.99 Å, order 0.99"], "forming": ["Nb–Br 2.83 Å, order 0.47", "B–F 2.02 Å, order 0.25"], "charge_on_the_first_reactants_atoms_e": -0.07, "structure_Å": "Nb 0.00 0.00 0.00; F 1.24 1.37 -0.14; F 0.30 -0.14 1.81; F 0.38 -0.35 -1.87; F -0.86 -1.65 -0.02; F -1.50 1.04 -0.11; Br 2.31 -1.62 -0.13; B 2.03 -1.49 -2.10; Br 1.26 -3.01 -2.94; Br 3.14 -0.28 -3.03"}]}], "rates": {"°C": [100, 200, 300, 400], "log10_rate_constant_cm3_per_molecule_and_s": {"ωB97M-V": [-14.4, -14.5, -14.5, -14.5], "PW6B95-D3(BJ)": [-15.1, -15.0, -15.0, -14.9], "PBE0-D3(BJ)": [-15.6, -15.4, -15.3, -15.1], "r²SCAN-D4": [-15.1, -15.1, -15.0, -14.9], "CCSD(T)": [-14.3, -14.4, -14.4, -14.4], "range": [1.3, 1.0, 0.9, 0.7]}, "ωB97M-V_log10_chance_per_collision": [-4.7, -4.8, -4.9, -4.9], "ωB97M-V_limited_at_300_°C_by": "a saddle", "ωB97M-V_tunnelling_factor_at_the_highest_saddle": [1.0, 1.0, 1.0, 1.0]}, "doubts": ["Some of these results are doubtful; see the notes after them."], "notes_on_the_results": {"doubts": ["Its highest saddle lies below the free reactants in electronic energy, where transition-state theory overstates the rate. No barrier was sought on the way into the complex before it."]}, "run_times": ["search over shapes, conformers and spins, with the learned potential OrbMol-v2, 4 runs (4 to 6 atoms): 14 to 25 s each on 4 vCPUs (AMD EPYC).", "ωB97X-D3(BJ) relaxations and vibrations, and single points in four functionals, in PySCF, 4 runs (4 to 6 atoms): 109 to 273 s each on 8 vCPUs (AMD EPYC).", "search for a reaction's path, with the learned potential OrbMol-v2, 2 runs (10 atoms): 280 to 437 s each on 16 vCPUs (AMD EPYC).", "ωB97X-D3(BJ) saddle search and vibrations, and single points in four functionals, in PySCF (10 atoms): 4,734 s on 16 vCPUs (AMD EPYC).", "CCSD(T) in a triple-zeta basis, and MP2 in that and a quadruple-zeta one, in PySCF (10 atoms): 9,791 s on 32 vCPUs (AMD EPYC).", "CCSD(T) in a triple-zeta basis, and MP2 in that and a quadruple-zeta one, in PySCF, 3 runs (4 to 6 atoms): 74 to 463 s each on 8 vCPUs (AMD EPYC).", "CCSD(T) in a triple-zeta basis, and MP2 in that and a quadruple-zeta one, in PySCF (6 atoms): 539 s on 16 vCPUs (AMD EPYC)."]}